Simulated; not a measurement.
{"formula": "InCr5Se8", "space_group": "F-43m", "property": "magnetic ground state among collinear orders", "method": {"name": "r²SCAN", "program": "dft", "known_error": "On metals of V to Ni other than oxides and halides in our tests, it told rightly whether a magnet has a net moment or is an antiferromagnet in 82 of 96, made strong magnets' net moments 14% too large on average, and gave moments to 13 of 22 that have no magnetic order. Its competing phases and elements may have used any of our builds. Put on one zero, their energies agreed within 0.13 meV per atom in nine of ten, but about one magnetic run in fifty ended in another state."}, "notes": ["The moments are spins alone, and a site's is that within a sphere whose radius is about 0.4 of its atom's shortest bond.", "A label such as Cr1 counts that element's sites, in the structure's order.", "The polarisation is averaged over about 0.1 eV.", "Moments that are too large can reverse the polarisation's sign, as they do in iron.", "In our tests r²SCAN made most magnetic metals' net moments too large, a few by over half. A weak moment can be several times too large, and even a large one may not be real.", "r²SCAN's large moments on Cr made several metals' volumes over 5% too large in our tests."], "caution": "Some of these results are doubtful; see the notes after them.", "values": {"magnetic_order": "ferromagnetic", "kind_of_order_is_decided_in_this_method": true, "net_moment_μB_per_formula_unit": 16.99, "magnetisation_T": 0.64, "site_moments_μB": {"In": 0.03, "Cr1": 3.62, "Cr2": 3.11, "Se1": -0.16, "Se2": -0.08}, "spin_polarisation_at_fermi_level_percent": 93, "list_of_orders": [{"order": "parallel spins", "energy_meV_per_magnetic_atom": 0}, {"order": "spins opposed in none of the Cr2–Cr2 pairs at 3.69 Å, half at 3.91 Å and half at 6.58 Å", "energy_meV_per_magnetic_atom": 38}, {"order": "spins opposed in 2/3 of the Cr2–Cr2 pairs at 3.69 Å, none at 3.91 Å and 2/3 at 6.58 Å", "energy_meV_per_magnetic_atom": 69}, {"order": "spins opposed in half of the Cr2–Cr2 pairs at 3.69 Å, half at 3.91 Å and half at 6.58 Å", "energy_meV_per_magnetic_atom": 81}]}, "structure": {"cell": {"a": 10.749}, "sites": [["In", "4a", 0, 0, 0], ["Cr", "4c", 0.25, 0.25, 0.25], ["Cr", "16e", 0.6213, 0.6213, 0.6213], ["Se", "16e", 0.3853, 0.3853, 0.3853], ["Se", "16e", 0.8611, 0.8611, 0.8611]], "relaxed_in": "r²SCAN", "starting_structure": "a guess, made by putting other elements into a known structure and scaling its cell"}, "ground_state": {"method": "r²SCAN", "program": "dft", "energy_above_hull_meV_per_atom": 0}, "notes_on_the_results": {"notes": ["By their coarse meshes of k-points, the list's energies can be several meV off.", "One spin's valence bands overlap the other's conduction bands, or nearly do, so the crystal isn't a half-metal. For that and for its polarisation, the Fermi level is found with no smearing, since smearing would put it beyond both of those edges.", "This is the lowest state found from nine collinear starts. The list's distances and energies, per Cr, are from rougher runs with fewer k-points, on the structure relaxed from parallel spins. With the two compared states relaxed and with the full k-points, the best other state lies 35 meV per Cr higher. The list leaves out further states, from +102 up.", "The Cr ions lie on a symmetry axis and, by a rough count from the net moment, may have their d level partly filled, and no run started from a Jahn–Teller distortion that alternates from ion to ion. So r²SCAN could have missed a gap that needs such a distortion, or an order of the orbitals or charges.", "The majority spin has a gap of 0.32 eV, with the Fermi level within 0.05 eV of its lower edge.", "The ground state's bands, in r²SCAN, touch or overlap only slightly, and that functional can close a real gap."]}}